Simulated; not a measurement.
{"property": "how strain changes a point defect's energies", "host": "rock-salt MgO", "formula": "MgO", "defect": "B on a site of Mg paired with a vacancy of O", "symbol": "B_Mg–v_O", "method": "Plane-wave PAW DFT, in a supercell of 160 sites with one k-point away from Γ, Gaussian smearing of 0.01 eV and no symmetry, at 0 K and without vibrations, dispersion or spin–orbit coupling. Each charge starts from its own lowest site, structure and spin, which a search of many sites, rebonded shapes and random moves had found in r²SCAN and HSE06, without strain and with an older build. HSE06 relaxed the atoms to 0.005 eV/Å without strain, and to 0.01 at each strain of the series. DD-r²SCAN and r²SCAN each moved the atoms again, without strain. Each method has its own lattice and elastic constants, and its cutoff's middle is 510 eV in HSE06, 570 eV in DD-r²SCAN and 570 eV in r²SCAN. DD-r²SCAN is a dielectric-dependent global hybrid on r²SCAN, whose 33.3% of exact exchange is the inverse of r²SCAN's optical permittivity. G₀W₀ gives only the slope of the host's gap, on r²SCAN's orbitals and lattice and among 6×6×6 k-points. Each relaxed cell was searched for lower electronic states, with an open shell's net spin held. A strained one starts from the unstrained structure and magnetic order, so another form may come lower under strain. Dipoles come from the stress less the perfect supercell's, averaged over the defect's own symmetry. Charged formation energies have Kumagai and Oba's correction, with r²SCAN's static permittivity and its slope in the strain. Their dipoles take the band edge's own slope, in place of the program's estimated offset.", "known_error": "Against measurements, and as a share of their mean size, HSE06 missed the volumes of 12 dopants in Si, Ge, GaAs and diamond by 20% on average, the pressure shifts of 16 levels in Si, Ge, GaAs and InP by 19%, and the traceless dipoles of 6 defects in Si and diamond by 26%, with every clear sign right. Most of those levels' shifts are largely the band's own. No other host was checked, and so no oxide or nitride.", "definitions": "Strain and stress are positive in tension. The conventional cell's a lies along x and its b in the plane of x and y, and tensors are listed as xx, yy, zz, yz, xz and xy. The elastic dipole is minus the formation energy's slope in the strain, with the atoms' chemical potentials fixed. The relaxation volume is that energy's slope in the pressure, where 1 Å³ is 6.24 meV/GPa. It's the crystal's change of volume at a fixed number of sites. An atom's listed neighbours are only its nearest, and may leave out bonds that are over about a tenth longer. So these volumes and the series leave out the new site that a vacancy's atom may take elsewhere, which its formation volume and enthalpy would include. A charged defect's values depend on where its electrons go, and have the Fermi level tied to the valence band's top unless they name the conduction band. Where a strain splits either edge, dipoles and slopes take its mean, while the series takes the highest valence state and the lowest conduction one. Under biaxial strain the crystal is a film on the named plane with a free face, and under uniaxial stress a bar along the named direction with free sides, both by linear elasticity. Slopes are for the printed orientation under each equivalent plane or direction. The series takes at each sign the one that lowers the energy most, as if the defect could turn. Each charge is oriented and turned by itself, so the difference of two charges' printed slopes needn't be a level's.", "notes": ["By the search it can also take the charge -1 and 0, at which it wasn't strained.", "All the methods share a supercell and k-point that needn't have the host's symmetry. Where an unpaired electron has nearly equal orbitals to choose from, that can pick one or turn the dipole.", "In HSE06 the correction for the charge's images gives +5 Å³ of the relaxation volume of the charge +3, which is less sure for that."], "host_crystal": {"space_group": "Fm-3m", "a_b_c_Å": {"HSE06": [4.202, 4.202, 4.202], "DD-r²SCAN": [4.166, 4.166, 4.166], "r²SCAN": [4.204, 4.204, 4.204]}, "volume_per_atom_Å3": {"HSE06": 9.27, "DD-r²SCAN": 9.04, "r²SCAN": 9.29}, "bulk_modulus_GPa": {"HSE06": 167, "DD-r²SCAN": 181, "r²SCAN": 167}, "elastic_constants_in_HSE06_GPa": {"C11": 306, "C12": 97, "C44": 155}, "band_gap_eV": {"HSE06": 6.55, "DD-r²SCAN": 8.94, "r²SCAN": 5.69}, "gap_under_pressure_meV_per_GPa": {"HSE06": 64.5, "DD-r²SCAN": 64.7, "r²SCAN": 61.2, "G₀W₀": 73.0}, "dipole_to_add_per_unit_charge_for_the_conduction_band_in_HSE06_eV": [10.8, 10.8, 10.8, 0.0, 0.0, 0.0]}, "states": [{"charge": 3, "net_spin_μB": 0, "structure_in_HSE06": {"point_group_within_0.1_Å": "m", "in_words": "One B has 3 O at 1.39 to 1.40 Å, and lies 0.89 Å from a site of Mg, which in the perfect crystal has 6 neighbours at a mean 2.10 Å. A site of O, which in the perfect crystal has 6 neighbours at a mean 2.10 Å, is empty, with 5 Mg at 2.26 to 2.31 Å and 1 B at 2.70 Å from its middle. The host's other largest moves are O by 0.38 Å, O by 0.37 Å and O by 0.37 Å.", "nearest_atoms_Å": ["B 0.26 0.26 1.30", "O -0.17 -0.17 2.55", "O 1.47 -0.21 0.79", "O -0.20 1.48 0.79", "Mg 2.00 -0.26 -1.33", "Mg -0.25 2.01 -1.33", "Mg -0.26 -0.27 -3.60", "Mg -2.55 -0.27 -1.25", "Mg -0.27 -2.56 -1.25"]}, "Bader_charges_and_volumes_in_HSE06": "B +2.39 e and 1.6 Å³; the perfect host's Mg +1.74 e and 4.5 Å³; the perfect host's O -1.74 e and 14.1 Å³", "elastic_dipole_eV": {"HSE06": [12.7, 12.7, 6.8, 1.8, 1.8, 2.1], "DD-r²SCAN": [12.7, 12.7, 6.5, 2.0, 2.0, 2.1], "r²SCAN": [12.8, 12.8, 7.0, 1.9, 1.9, 2.0]}, "relaxation_volume_Å3": {"HSE06": 10.3, "DD-r²SCAN": 9.4, "r²SCAN": 10.4}, "relaxation_volume_with_the_Fermi_level_at_the_conduction_band_Å3": {"HSE06": 41.3, "DD-r²SCAN": 40.5, "r²SCAN": 39.9}, "slopes_of_the_formation_energy": {"meV_per_%_of_biaxial_strain": {"(0 0 1)": {"HSE06": -210, "DD-r²SCAN": -215, "r²SCAN": -213}, "(0 1 0), (1 0 0)": {"HSE06": -114, "DD-r²SCAN": -116, "r²SCAN": -120}}, "meV_per_%_of_strain_under_uniaxial_stress": {"[1 1 0]": {"HSE06": -122, "DD-r²SCAN": -123, "r²SCAN": -123}, "[1 -1 0]": {"HSE06": -79, "DD-r²SCAN": -78, "r²SCAN": -80}, "[1 0 -1], [0 1 -1]": {"HSE06": -35, "DD-r²SCAN": -33, "r²SCAN": -37}, "[0 1 1], [1 0 1]": {"HSE06": -73, "DD-r²SCAN": -75, "r²SCAN": -77}}}}, {"charge": 2, "net_spin_μB": 1, "structure_in_HSE06": {"point_group_within_0.04_Å": "m", "in_words": "One B has 3 O at 1.40 Å, and lies 0.90 Å from a site of Mg, which in the perfect crystal has 6 neighbours at a mean 2.10 Å. A site of O, which in the perfect crystal has 6 neighbours at a mean 2.10 Å, is empty, with 5 Mg at 2.14 to 2.20 Å and 1 B at 2.71 Å from its middle. The host's other largest moves are O by 0.36 Å, O by 0.35 Å and O by 0.35 Å. The largest moments, in μB, are 0.14 on Mg, 0.13 on Mg, 0.13 on Mg and 0.12 on Mg.", "nearest_atoms_Å": ["B 0.26 0.26 1.31", "O 1.50 -0.19 0.83", "O -0.19 1.50 0.83", "O -0.18 -0.18 2.56", "Mg 1.88 -0.26 -1.35", "Mg -0.26 1.89 -1.35", "Mg -2.45 -0.27 -1.26", "Mg -0.27 -0.27 -3.50", "Mg -0.27 -2.46 -1.26"]}, "Bader_charges_and_volumes_in_HSE06": "B +2.39 e and 1.6 Å³", "elastic_dipole_eV": {"HSE06": [7.2, 7.2, 4.1, 1.9, 1.9, 2.1], "DD-r²SCAN": [7.0, 7.0, 3.9, 2.1, 2.1, 2.2], "r²SCAN": [7.2, 7.2, 4.2, 2.0, 2.0, 2.1]}, "relaxation_volume_Å3": {"HSE06": 5.9, "DD-r²SCAN": 5.3, "r²SCAN": 5.9}, "relaxation_volume_with_the_Fermi_level_at_the_conduction_band_Å3": {"HSE06": 26.6, "DD-r²SCAN": 26.0, "r²SCAN": 25.5}, "slopes_of_the_formation_energy": {"meV_per_%_of_biaxial_strain": {"(0 0 1)": {"HSE06": -118, "DD-r²SCAN": -116, "r²SCAN": -118}, "(0 1 0), (1 0 0)": {"HSE06": -67, "DD-r²SCAN": -66, "r²SCAN": -70}}, "meV_per_%_of_strain_under_uniaxial_stress": {"[1 1 0]": {"HSE06": -78, "DD-r²SCAN": -77, "r²SCAN": -78}, "[1 -1 0]": {"HSE06": -34, "DD-r²SCAN": -32, "r²SCAN": -34}, "[1 0 -1], [0 1 -1]": {"HSE06": -12, "DD-r²SCAN": -9, "r²SCAN": -12}, "[0 1 1], [1 0 1]": {"HSE06": -52, "DD-r²SCAN": -53, "r²SCAN": -54}}}}, {"charge": 1, "net_spin_μB": 0, "structure_in_HSE06": {"point_group_within_0.1_Å": "m", "in_words": "One B lies between the sites, with 2 O at 1.41 to 1.42 Å. A site of Mg, which in the perfect crystal has 6 neighbours at a mean 2.10 Å, is empty, with 2 O at 1.78 to 1.79 Å and 3 O at 2.24 to 2.25 Å from its middle. A site of O, which in the perfect crystal has 6 neighbours at a mean 2.10 Å, is empty, with 5 Mg at 2.17 to 2.23 Å from its middle. The host's other largest moves are O by 0.35 Å and O by 0.35 Å.", "nearest_atoms_Å": ["B 0.35 -0.35 0.31", "O 1.60 0.08 0.81", "O -0.08 -1.60 0.81", "Mg -2.34 0.18 -1.12", "Mg -0.17 2.35 -1.12", "Mg 2.01 0.18 -1.30", "Mg -0.18 -2.02 -1.30", "Mg -0.17 0.18 -3.44", "O -2.42 0.18 0.89", "O -0.18 0.18 3.14", "O -0.18 2.42 0.89"]}, "Bader_charges_and_volumes_in_HSE06": "B +0.89 e and 11.9 Å³", "elastic_dipole_eV": {"HSE06": [3.3, 3.3, 4.1, 2.1, -2.1, -3.0], "DD-r²SCAN": [3.2, 3.2, 3.9, 2.2, -2.2, -3.1], "r²SCAN": [3.3, 3.3, 4.0, 2.1, -2.1, -3.0]}, "relaxation_volume_Å3": {"HSE06": 3.4, "DD-r²SCAN": 3.1, "r²SCAN": 3.4}, "relaxation_volume_with_the_Fermi_level_at_the_conduction_band_Å3": {"HSE06": 13.8, "DD-r²SCAN": 13.4, "r²SCAN": 13.2}, "slopes_of_the_formation_energy": {"meV_per_%_of_biaxial_strain": {"(0 0 1)": {"HSE06": -41, "DD-r²SCAN": -41, "r²SCAN": -41}, "(0 1 0), (1 0 0)": {"HSE06": -53, "DD-r²SCAN": -52, "r²SCAN": -53}}, "meV_per_%_of_strain_under_uniaxial_stress": {"[1 1 0]": {"HSE06": 12, "DD-r²SCAN": 14, "r²SCAN": 12}, "[1 -1 0]": {"HSE06": -51, "DD-r²SCAN": -52, "r²SCAN": -51}, "[1 0 -1], [0 1 1]": {"HSE06": -47, "DD-r²SCAN": -48, "r²SCAN": -47}, "[1 0 1], [0 1 -1]": {"HSE06": -3, "DD-r²SCAN": 0, "r²SCAN": -3}}}}], "levels": [{"transition": "(+3/+2)", "above_the_valence_band_eV": {"HSE06": 2.76, "DD-r²SCAN": 3.76, "r²SCAN": 1.95}, "growth_of_its_distance_from_the_valence_band_meV_per_GPa": {"HSE06": -27, "DD-r²SCAN": -26, "r²SCAN": -28}, "growth_of_its_distance_from_the_conduction_band_meV_per_GPa": {"HSE06": 92, "DD-r²SCAN": 91, "r²SCAN": 89}}, {"transition": "(+2/+1)", "above_the_valence_band_eV": {"HSE06": 3.86, "DD-r²SCAN": 4.99, "r²SCAN": 2.98}, "growth_of_its_distance_from_the_valence_band_meV_per_GPa": {"HSE06": -16, "DD-r²SCAN": -14, "r²SCAN": -16}, "growth_of_its_distance_from_the_conduction_band_meV_per_GPa": {"HSE06": 80, "DD-r²SCAN": 78, "r²SCAN": 77}}], "agreement_of_the_methods": "Each of the defect's volumes and slopes has 3 methods. Of the 27 that aren't close to zero, they agree on every sign, and their range is a median 4% of the largest size. They agree on the order of the charges' volumes.", "series_in_HSE06": {"hydrostatic_pressure": {"volume_change_%": [-1.5, 0.0, 1.5], "pressure_GPa": [2.59, 0.0, -2.42], "band_gap_eV": [6.718, 6.554, 6.395], "charge_+3": {"change_in_formation_energy_meV": [152, 0, -160], "the_same_at_the_conduction_band_meV": [643, 0, -638], "mean_distance_from_B_to_its_3_nearest_O_Å": [1.395, 1.395, 1.396], "mean_distance_from_an_empty_site_of_O_to_its_neighbours_Å": [2.338, 2.354, 2.371]}, "charge_+2": {"change_in_formation_energy_meV": [87, 0, -96], "the_same_at_the_conduction_band_meV": [414, 0, -415], "mean_distance_from_B_to_its_3_nearest_O_Å": [1.398, 1.399, 1.399], "mean_distance_from_an_empty_site_of_O_to_its_neighbours_Å": [2.249, 2.265, 2.282]}, "charge_+1": {"change_in_formation_energy_meV": [48, 0, -59], "the_same_at_the_conduction_band_meV": [212, 0, -218], "mean_distance_from_B_to_its_2_nearest_O_Å": [1.415, 1.414, 1.413], "mean_distance_from_an_empty_site_of_O_to_its_neighbours_less_any_that_has_left_its_site_Å": [2.177, 2.193, 2.209]}, "(+3/+2)_above_the_valence_band_eV": [2.691, 2.756, 2.82], "(+2/+1)_above_the_valence_band_eV": [3.821, 3.859, 3.897]}, "biaxial_strain_on_(0 0 1)_unless_another_is_named": {"strain_%": [-2.0, -1.0, 0.0, 1.0, 2.0], "stress_GPa": [-7.76, -3.63, 0.0, 3.2, 6.02], "volume_change_per_unit_strain": 1.36, "band_gap_eV": [6.792, 6.671, 6.554, 6.392, 6.232], "rise_of_the_valence_top_beyond_its_mean_slope_meV": [51, 29, 0, 15, 28], "charge_+3": {"plane": ["(0 1 0)", "(0 1 0)", null, "(0 0 1)", "(0 0 1)"], "change_in_formation_energy_meV": [304, 177, 0, -175, -376], "the_same_at_the_conduction_band_meV": [1017, 527, 0, -662, -1343], "mean_distance_from_B_to_its_3_nearest_O_Å": [1.393, 1.394, 1.395, 1.395, 1.395], "mean_distance_from_an_empty_site_of_O_to_its_neighbours_Å": [2.325, 2.34, 2.354, 2.371, 2.386]}, "charge_+2": {"plane": ["(0 1 0)", "(0 1 0)", null, "(0 0 1)", "(0 0 1)"], "change_in_formation_energy_meV": [171, 105, 0, -100, -225], "the_same_at_the_conduction_band_meV": [646, 338, 0, -425, -870], "mean_distance_from_B_to_its_3_nearest_O_Å": [1.398, 1.398, 1.399, 1.398, 1.398], "mean_distance_from_an_empty_site_of_O_to_its_neighbours_Å": [2.235, 2.25, 2.265, 2.28, 2.295]}, "charge_+1": {"plane": ["(0 0 1)", "(0 0 1)", null, "(0 1 0)", "(0 1 0)"], "change_in_formation_energy_meV": [80, 57, 0, -49, -124], "the_same_at_the_conduction_band_meV": [317, 174, 0, -212, -446], "mean_distance_from_B_to_its_2_nearest_O_Å": [1.416, 1.415, 1.414, 1.413, 1.412], "mean_distance_from_an_empty_site_of_O_to_its_neighbours_less_any_that_has_left_its_site_Å": [2.153, 2.173, 2.193, 2.205, 2.217]}, "(+3/+2)_above_the_valence_band_eV": [2.623, 2.684, 2.756, 2.832, 2.907], "(+2/+1)_above_the_valence_band_eV": [3.768, 3.811, 3.859, 3.91, 3.96]}, "uniaxial_stress_along_[1 1 0]_unless_another_is_named": {"strain_%": [-1.0, 0.0, 1.0], "stress_GPa": [-3.36, 0.0, 3.15], "volume_change_per_unit_strain": 0.65, "band_gap_eV": [6.59, 6.554, 6.438], "rise_of_the_valence_top_beyond_its_mean_slope_meV": [33, 0, 45], "charge_+3": {"direction": ["[1 0 -1]", null, "[1 1 0]"], "change_in_formation_energy_meV": [122, 0, 10], "the_same_at_the_conduction_band_meV": [229, 0, -339], "mean_distance_from_B_to_its_3_nearest_O_Å": [1.394, 1.395, 1.394], "mean_distance_from_an_empty_site_of_O_to_its_neighbours_Å": [2.349, 2.354, 2.363]}, "charge_+2": {"direction": ["[1 0 -1]", null, "[1 1 0]"], "change_in_formation_energy_meV": [69, 0, 8], "the_same_at_the_conduction_band_meV": [140, 0, -225], "mean_distance_from_B_to_its_3_nearest_O_Å": [1.398, 1.399, 1.398], "mean_distance_from_an_empty_site_of_O_to_its_neighbours_Å": [2.259, 2.265, 2.273]}, "charge_+1": {"direction": ["[1 1 0]", null, "[1 -1 0]"], "change_in_formation_energy_meV": [16, 0, -11], "the_same_at_the_conduction_band_meV": [51, 0, -127], "mean_distance_from_B_to_its_2_nearest_O_Å": [1.414, 1.414, 1.413], "mean_distance_from_an_empty_site_of_O_to_its_neighbours_less_any_that_has_left_its_site_Å": [2.184, 2.193, 2.204]}, "(+3/+2)_above_the_valence_band_eV": [2.703, 2.756, 2.754], "(+2/+1)_above_the_valence_band_eV": [3.806, 3.859, 3.84]}}, "run_times": ["HSE06 relaxation and search for lower states of the perfect supercell, in the DFT code (160 atoms): 27 s on one H100.", "HSE06 relaxation and search for lower states, in the DFT code, 3 runs (159 atoms): 23 to 29 s each on one H200.", "HSE06 relaxations and searches for lower states under strain of the perfect supercell, in the DFT code (160 atoms): 40 s on one H100.", "HSE06 relaxations and searches for lower states under strain of the perfect supercell, in the DFT code, 5 runs (160 atoms): 38 to 82 s each on one H200.", "HSE06 relaxations and searches for lower states under strain, in the DFT code, 3 runs (159 atoms): 131 to 157 s each on one H200.", "DD-r²SCAN relaxation and search for lower states of the perfect supercell, in the DFT code (160 atoms): 33 s on one H200.", "DD-r²SCAN relaxation and search for lower states, in the DFT code, 3 runs (159 atoms): 32 to 37 s each on one H200.", "r²SCAN relaxation and search for lower states of the perfect supercell, in the DFT code (160 atoms): 104 s on 8 vCPUs (AMD EPYC).", "r²SCAN relaxation and search for lower states, in the DFT code, 3 runs (159 atoms): 82 to 193 s each on 8 vCPUs (AMD EPYC)."]}